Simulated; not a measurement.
{"series": "Pairs of P on a site of Ge with a defect between the sites in SiGe ordered as zinc blende, at the charge 0", "what_changes": "the partner", "about": "These values are gathered from the members' own records, and the series may have further members that aren't given here. A pair of members is compared in the methods that have both. The methods disagree on it if two put it in opposite orders, each by more than any stated margin, and it's otherwise too close to tell if one is within that margin. Signs are counted likewise. A percentage is null where the mean size is within the margin. Agreement between methods doesn't show that they're right.", "quantities": [{"quantity": "the relaxation volume, in Å³", "methods_and_checks": ["Plane-wave PAW DFT, from supercells' stresses, with each method on its own lattice. Against measurements, and as a share of their mean size, HSE06 missed the volumes of 12 dopants in Si, Ge, GaAs and diamond by 20% on average, the pressure shifts of 16 levels in Si, Ge, GaAs and InP by 19%, and the traceless dipoles of 6 defects in Si and diamond by 26%, with every clear sign right. Most of those levels' shifts are largely the band's own. No other host was checked, and so no oxide or nitride."], "members": [{"member": "an interstitial F", "HSE06": 2.2, "DD-r²SCAN": 2.8, "r²SCAN": 2.8}, {"member": "an interstitial H", "HSE06": -0.5, "DD-r²SCAN": 0.0, "r²SCAN": -0.1}], "agreement": {"margin": 0.7, "all methods": {"on_each_member's_sign": {"agree": 1, "disagree": 0, "too_close_to_tell": 1}, "on_each_pair's_order": {"agree": 1, "disagree": 0}}, "DD-r²SCAN against HSE06": {"on_each_member's_sign": {"agree": 1, "disagree": 0, "too_close_to_tell": 1}, "on_each_pair's_order": {"agree": 1, "disagree": 0}, "mean_difference": 0.55, "mean_absolute_difference_as_percent_of_the_mean_size": 40.7, "mean_absolute_difference_in_changes_between_members_as_percent_of_their_mean_size": 3.7}, "r²SCAN against HSE06": {"on_each_member's_sign": {"agree": 1, "disagree": 0, "too_close_to_tell": 1}, "on_each_pair's_order": {"agree": 1, "disagree": 0}, "mean_difference": 0.5, "mean_absolute_difference_as_percent_of_the_mean_size": 37.0, "mean_absolute_difference_in_changes_between_members_as_percent_of_their_mean_size": 7.4}}}]}